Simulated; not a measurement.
{"material": "P-3m1 Tm₂O₂S(0001) on I4/mcm SrS₂(100)", "family": "junctions of semiconductors and insulators", "design": {"substrate": "SrS2", "film": "Tm2O2S", "fit": 1}, "method": "One abrupt interface between two stoichiometric slabs in vacuum, at 0 K, with the film strained to the substrate. Indices are on the axes of each space group's standard setting. Each crystal was relaxed beforehand in r²SCAN+rVV10 in VASP. The learned potential PET-MAD ranked its faces and endings, and with D3 chose the arrangement, and but for magnetic metals and some other magnets set the film's thinning and inner displacements and each slab's far face, which DFT holds as they are. r²SCAN+rVV10 in our DFT code (PAW, 480 eV, dipole correction) relaxed up to 6 Å on each side of the interface, and the same atoms of each slab alone, for up to three pairs of endings. The values are those of the pair with the highest work of separation less the cost of its two cuts, which is the potential's less what the bare slabs gain in DFT. Band edges are those of the unstrained bulk crystals in HSE06, plus any spin–orbit shift from r²SCAN in VASP, lined up by the atoms' potentials in each slab's middle, and followed to the interface along any field there.", "check_against_measurements": {"summary": "The valence offsets were compared with published measurements on 103 pairs, whatever face was measured, and the conduction offsets on 40, many of them derived from measured gaps. They were 0.91 and 0.93 eV off (root mean square). Half of the valence offsets were within 0.38 eV, but 19 missed by over 1 eV, and the worst by 3.9 eV. Sorted afterwards, those with a face that is said to be made neutral by a partly filled plane, or with a warning of a field, did no better than predicting no change, and those with a gap of over 6 eV were about 1.2 eV off. The work and the dipole are unchecked. About a fifth of the library was added after this comparison: most of its magnets, ordered alloys and semimetals, every crystal of over 24 atoms, and those with Pr, Nd or a noble gas.", "properties": {"valence offset": {"bar": "missed, with a mean error in a change of 0.92 eV, against a bar of 0.35 and 1.76 for predicting no change", "least_change_taken_as_resolved": "0.95 eV"}, "conduction offset": {"bar": "missed, with a mean error in a change of 0.70 eV, against a bar of 0.35 and 1.42 for predicting no change", "least_change_taken_as_resolved": "0.95 eV"}}}, "known_limit": "Where our DFT code holds a lanthanide's 4f shell in the core, it uses pslibrary's PAW files with an added f projector. That projector was set by agreement with VASP, so a repeat in VASP isn't wholly independent. Our DFT code often warns that a k-mesh, which is shifted off Γ, lacks the crystal's symmetry. For 107 bulk crystals with that warning, the HSE06 gaps were within 0.1 eV of VASP's. Its effect on the slabs is untested.", "warnings": ["The 4f electrons of Tm are held in the core, as for a trivalent atom, by pslibrary's PAW files with an added f projector that was set by agreement with VASP.", "Nothing tests whether the two crystals would react, or whether this interface could be grown. Other faces, endings or oxygen contents can give very different values."], "caution": "Some of these results are doubtful; see the notes after them.", "substrate": {"formula": "SrS2", "space_group": "I4/mcm", "lattice_lengths_A": [6.103, 6.103, 7.635], "face": "(100)", "cells_in_the_ending": 1, "outer_planes_before_relaxing": "S₂, Sr₂ at 0.7 Å, S₂ at 1.5 Å", "hse06_gap_eV": 2.38, "r2scan_rvv10_gap_without_spin_orbit_coupling_eV": 1.68, "spin_orbit_coupling_included": true, "bare_ionisation_energy_eV": 4.91, "bare_electron_affinity_eV": 2.53}, "film": {"formula": "Tm2O2S", "space_group": "P-3m1", "lattice_lengths_A": [3.705, 3.705, 6.474], "face": "(0001)", "cells_in_the_ending": 1, "outer_planes_before_relaxing": "O, Tm at 0.6 Å, S at 2.4 Å", "note": "The lattice lengths are the unstrained crystal's, and the bare levels the strained film's.", "hse06_gap_eV": 4.13, "r2scan_rvv10_gap_without_spin_orbit_coupling_eV": 3.45, "spin_orbit_coupling_included": true, "bare_ionisation_energy_eV": 5.95, "bare_electron_affinity_eV": 1.81}, "fit": "4 cells of Tm₂O₂S(0001) on 1 of SrS₂(100), with [1-100] along [010], in 46.6 Å² and 96 atoms; the film is strained by +3.0% and −4.9% in the plane and +0.9% along its normal", "values": {"valence_offset_eV": -1.38, "conduction_offset_eV": 0.38, "work_of_separation_J_per_m2": 0.62, "shortest_distance_across_A": 2.5, "interface_dipole_eV": -0.34, "alignment": "straddling (type I), with the lower conduction edge in SrS₂ and the higher valence edge in SrS₂"}, "standard_errors": {}, "definitions": {"valence_offset_eV": "The film's valence edge less the substrate's.", "conduction_offset_eV": "The film's conduction edge less the substrate's.", "work_of_separation_J_per_m2": "The energy to part the interface into two relaxed slabs, with the film still strained.", "shortest_distance_across_A": "The shortest distance between an atom of the substrate and one of the film.", "interface_dipole_eV": "How far joining raises the film's levels against the substrate's, from where a common vacuum level puts them."}, "search": ["the learned potential PET-MAD, with D3's dispersion, relaxed 32 placings, and has a work of separation of 0.65 J/m² for this one", "SrS₂ ends, before relaxing and in one cell of its face, in S₂, Sr₂ at 0.7 Å, S₂ at 1.5 Å", "Tm₂O₂S ends, before relaxing and in one cell of its face, in O, Tm at 0.6 Å, S at 2.4 Å", "the potential has no spin, and was given Y in place of Tm"], "other_endings": [], "bonding": "shortest distance across 2.50 Å (O–S, the film's atom first); contacts within 1.17 times their covalent radii and 0.7 Å of both atoms' shortest: Tm–S 4.3 per nm² at 2.75–2.80 Å, O–Sr 4.3 per nm² at 2.89–3.00 Å", "structure": {"cell_A": [[6.103, 0.0, 0.0], [0.0, 7.635, 0.0], [0.0, 0.0, 50.4]], "symbols": "S S Sr Sr S S S S Sr Sr S S S S Sr Sr S S S S Sr Sr S S S S Sr Sr S S S S Sr Sr S S O Tm S Tm O O Tm S Tm O O Tm S Tm O O Tm S Tm O O Tm S Tm O O Tm S Tm O O Tm S Tm O O Tm S Tm O O Tm S Tm O O Tm S Tm O O Tm S Tm O O Tm S Tm O", "substrate_atoms": 36, "positions_from_the_learned_potential_A": [[0.89, 0.0, 6.53], [5.22, 3.82, 6.53], [3.06, 5.73, 7.43], [3.05, 1.91, 7.43], [5.44, 0.0, 7.96], [0.67, 3.82, 7.97], [3.75, 3.82, 9.65], [2.35, 0.0, 9.65], [0.0, 1.91, 10.35], [0.0, 5.73, 10.35], [2.28, 3.82, 11.15], [3.83, 0.0, 11.15], [0.74, 0.0, 12.68], [5.36, 3.82, 12.68], [3.05, 5.73, 13.43], [3.05, 1.91, 13.43], [5.36, 7.64, 14.17], [0.74, 3.82, 14.17], [3.79, 3.82, 15.74], [2.31, 0.0, 15.74], [0.0, 1.91, 16.48], [0.0, 5.73, 16.48], [2.31, 3.82, 17.22], [3.79, 7.64, 17.22], [0.73, 7.63, 18.8], [5.38, 3.82, 18.73], [3.07, 5.71, 19.53], [3.07, 1.92, 19.54], [5.35, 7.62, 20.3], [0.69, 3.82, 20.29], [3.99, 3.84, 21.83], [2.26, 7.62, 21.76], [0.06, 1.87, 22.58], [0.1, 5.75, 22.63], [2.29, 3.75, 23.04], [3.64, 0.03, 23.37], [5.31, 2.07, 43.87], [4.34, 3.97, 43.23], [3.32, 2.07, 41.32], [5.35, 2.07, 39.42], [4.4, 3.98, 38.79], [5.3, 2.07, 37.12], [4.35, 3.98, 36.54], [3.32, 2.07, 34.68], [5.35, 2.07, 32.83], [4.4, 3.98, 32.25], [5.29, 2.07, 30.49], [4.34, 3.98, 29.88], [3.24, 2.09, 27.95], [5.37, 2.09, 26.32], [4.49, 3.98, 25.48], [5.31, 5.88, 43.87], [4.34, 0.16, 43.23], [3.32, 5.89, 41.32], [5.35, 5.88, 39.42], [4.4, 0.16, 38.79], [5.3, 5.89, 37.12], [4.35, 0.16, 36.54], [3.32, 5.89, 34.68], [5.35, 5.89, 32.83], [4.4, 0.16, 32.25], [5.28, 5.88, 30.49], [4.34, 0.16, 29.87], [3.24, 5.87, 27.95], [5.37, 5.88, 26.32], [4.54, 0.17, 25.69], [2.26, 3.97, 43.87], [1.29, 5.88, 43.23], [0.27, 3.98, 41.32], [2.3, 3.98, 39.42], [1.35, 5.89, 38.79], [2.25, 3.98, 37.12], [1.3, 5.88, 36.54], [0.27, 3.98, 34.68], [2.3, 3.98, 32.83], [1.35, 5.89, 32.25], [2.26, 3.98, 30.52], [1.3, 5.89, 29.93], [0.35, 3.98, 28.01], [2.33, 3.97, 25.79], [1.19, 5.9, 25.25], [2.26, 0.16, 43.87], [1.29, 2.06, 43.23], [0.27, 0.16, 41.32], [2.3, 0.16, 39.42], [1.35, 2.07, 38.79], [2.25, 0.16, 37.12], [1.3, 2.07, 36.54], [0.27, 0.16, 34.68], [2.3, 0.16, 32.83], [1.35, 2.07, 32.25], [2.26, 0.16, 30.52], [1.3, 2.07, 29.93], [0.36, 0.16, 28.04], [2.34, 0.15, 25.87], [1.19, 2.01, 25.29]], "relaxed_positions_A": [[0.89, 0.0, 6.53], [5.22, 3.82, 6.53], [3.06, 5.73, 7.43], [3.05, 1.91, 7.43], [5.44, 0.0, 7.96], [0.67, 3.82, 7.97], [3.75, 3.82, 9.65], [2.35, 0.0, 9.65], [0.0, 1.91, 10.35], [0.0, 5.73, 10.35], [2.28, 3.82, 11.15], [3.83, 0.0, 11.15], [0.74, 0.0, 12.68], [5.36, 3.82, 12.68], [3.05, 5.73, 13.43], [3.05, 1.91, 13.43], [5.36, 7.64, 14.17], [0.74, 3.82, 14.17], [3.79, 3.82, 15.74], [2.31, 0.0, 15.74], [0.0, 1.91, 16.48], [0.0, 5.73, 16.48], [2.31, 3.82, 17.22], [3.79, 7.64, 17.22], [0.72, 7.63, 18.8], [5.38, 3.82, 18.75], [3.06, 5.71, 19.54], [3.06, 1.92, 19.55], [5.34, 7.62, 20.31], [0.68, 3.82, 20.32], [3.96, 3.84, 21.87], [2.25, 7.62, 21.77], [0.05, 1.86, 22.6], [0.1, 5.75, 22.66], [2.27, 3.75, 23.09], [3.62, 0.03, 23.4], [5.33, 2.07, 43.67], [4.37, 3.97, 43.03], [3.34, 2.07, 41.12], [5.37, 2.07, 39.22], [4.42, 3.98, 38.59], [5.33, 2.07, 36.92], [4.37, 3.98, 36.34], [3.35, 2.07, 34.49], [5.37, 2.07, 32.64], [4.42, 3.98, 32.05], [5.31, 2.07, 30.37], [4.35, 3.98, 29.79], [3.26, 2.09, 27.92], [5.39, 2.09, 26.31], [4.49, 3.99, 25.51], [5.33, 5.88, 43.67], [4.37, 0.16, 43.03], [3.34, 5.89, 41.12], [5.37, 5.89, 39.22], [4.42, 0.16, 38.59], [5.33, 5.89, 36.92], [4.37, 0.16, 36.34], [3.35, 5.89, 34.49], [5.37, 5.89, 32.64], [4.42, 0.16, 32.05], [5.31, 5.88, 30.37], [4.36, 0.16, 29.79], [3.26, 5.87, 27.91], [5.38, 5.88, 26.3], [4.54, 0.18, 25.72], [2.28, 3.98, 43.67], [1.31, 5.88, 43.03], [0.29, 3.98, 41.12], [2.32, 3.98, 39.22], [1.37, 5.89, 38.59], [2.27, 3.98, 36.92], [1.32, 5.89, 36.34], [0.3, 3.98, 34.49], [2.32, 3.98, 32.64], [1.37, 5.89, 32.05], [2.28, 3.98, 30.4], [1.31, 5.89, 29.83], [0.35, 3.98, 27.97], [2.35, 3.97, 25.83], [1.21, 5.91, 25.32], [2.28, 0.16, 43.67], [1.31, 2.07, 43.03], [0.29, 0.16, 41.12], [2.32, 0.16, 39.22], [1.37, 2.07, 38.59], [2.27, 0.16, 36.92], [1.32, 2.07, 36.34], [0.3, 0.16, 34.49], [2.32, 0.16, 32.64], [1.37, 2.07, 32.05], [2.29, 0.16, 30.4], [1.32, 2.07, 29.83], [0.36, 0.16, 28.0], [2.36, 0.15, 25.89], [1.22, 2.0, 25.36]], "largest_force_eV_per_A": 0.065}, "notes_on_the_results": {"warnings": ["The slab of Tm₂O₂S carries a field, by which its levels are put 0.16 eV higher at the interface than in its middle. The values are less sure for that."]}, "run_times": ["structure search with the learned potential PET-MAD and D3 (96 atoms): 121 s on 16 vCPUs (Intel Xeon).", "r²SCAN+rVV10 potentials and edges of a bulk crystal in our DFT code, 2 runs (5 to 6 atoms): 5 to 8 s each on 16 vCPUs (AMD EPYC, Intel Xeon).", "HSE06 band edges of a bulk crystal in our DFT code (6 atoms): 10 s on 16 vCPUs (AMD EPYC).", "HSE06 band edges of a bulk crystal in our DFT code (5 atoms): 21 s on 16 vCPUs (AMD EPYC).", "r²SCAN+rVV10 relaxation of a slab in our DFT code, 3 runs (36 to 96 atoms): 72 to 156 s each on 16 vCPUs (AMD EPYC, Intel Xeon).", "r²SCAN+rVV10 single point of a slab in our DFT code, 3 runs (36 to 96 atoms): 17 to 107 s each on 16 vCPUs (AMD EPYC)."]}